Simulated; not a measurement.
{"series": "Thermal ALD from Co(tmeda)Cl2 and Si2H6", "what_changes": "the film or its face", "about": "These values are gathered from the members' own records, and the series may have further members that aren't given here. A pair of members is compared in the methods that have both. The methods disagree on it if two put it in opposite orders, each by more than any stated margin, and it's otherwise too close to tell if one is within that margin. Signs are counted likewise. A percentage is null where the mean size is within the margin. Agreement between methods doesn't show that they're right.", "quantities": [{"quantity": "the lowest temperature at which the film grows, limited or not, in K", "methods_and_checks": ["Our own mean-field simulations of thermal ALD on one face of the film, every 25 °C from 50 to 650 °C, with rate constants from plane-wave DFT: rev-vdW-DF2's structures and vibrations, and each functional's single points. Doses are 10 Pa of the precursor for 2 s and 100 Pa of each co-reactant for 10 s. optB88-vdW is close kin to rev-vdW-DF2, and RPBE has no dispersion, which can give a molecule a false barrier to landing. The model has only the film's own surface and buries free carbon only where a quantity says so, so it can miss the decomposition that ends a real window. It assumes that by-products never return, so that an uphill cycle can run, that a dose of Si or B limits itself, and that just one layer of a compound film can react in a cycle, and mixes freely. It also assumes that H and a co-reactant's own species don't crowd the precursor's, though in DFT's layers they do. Many windows rest on that, so a note gives rev-vdW-DF2's value with shared crowding where it differs. Each cycle has its own list of steps, whose choice can change a carbon-bearing precursor's growth hundreds of times, and decide whether there is any. A full layer can jam, since a step's products need their whole size in it, which can give a false lack of growth. Growth can be very sensitive to those sizes: making one residue 7% smaller cut one cycle's a hundredfold, and giving fragments that differ only in H their own sizes, in place of one, moved some onsets by over 200 K, in several functionals alike. Growth counts as the film's where it's near its composition, the precursor doesn't go on depositing with its residues, and no one foreign solid stays favoured, with over one atom a nm² of its foreign elements on the face, through all the doses (in unlimited growth, the precursor's) of the last cycle, or of most of the last ones where they swing. One usually is after some dose, so a real film may be impure. Growth doesn't count as self-limited where a longer dose of the precursor, or of a co-reactant with Al or Zn, was found to raise the deposit steeply, to several layers. All four functionals put every checked deposition from a halide, a carbonyl or RuO4 too far uphill, by about half of its enthalpy's mean size, so a lack of growth, or etching, may be false even where they agree. This model missed our pass mark against published processes (70% of each outcome right, and temperatures within 50 K, better than guessing their median and 75% in order). So did an earlier version, whose cases guided its changes. It ran at its own doses, on flat faces, and is fitted to no case, but wasn't built blind to any. Growth counted, self-limited or not, at any temperature that the paper tried, unless one foreign solid stayed favoured. The figures are rev-vdW-DF2's. Its new cases are too few for a pass. Of 6 processes that grew the metal, it grew it in 3, but all of those are just old cases with one more dose. In 6 that grew an oxide or a nitride, it grew no metal, but nothing else either. For 7 precursors, its temperatures of decomposition were a mean 219 K from the published ones (42% of the absolute temperature; +162 K with its sign), or 120 K (23%; +40 K) if their carbon can become graphite, against 85 K for guessing their median. Many of the published ones are only upper bounds, and one is disputed. On the old cases, which are no test of the changes, it grew the metal in 19 of the 24 that did (RPBE in 4, and rev-vdW-DF2 in 2 if every adsorbate crowds every other), and wrongly in 3 of the 11 that didn't. It was off by 78 K (16%; +58 K) in 18 lowest reported temperatures of growth, against 47 K for guessing, and by 267 K (50%; +255 K) in 8 of decomposition, or 126 K (24%; +37 K) with graphite, against 86 K. Temperatures outside 50 to 650 °C count as those ends, and without graphite 9 of the 15 precursors didn't decompose below 650 °C. Most of the processes that grew the metal burn the ligands of Ru, Rh or Ir, and none confirms the model's growth from a chloride, or of a silicide or an aluminide. The model also missed our pass mark on published processes for Co, Cu, Ni, Pt, W and four nitrides, with no silicide or aluminide among them. They were listed beforehand, but the model was then changed after runs on closely related cycles, and a few weren't calculated. In rev-vdW-DF2 it grew the metal in 13 of 15 that did (7 if every adsorbate crowds every other, and 4 in RPBE), though two of those were only a Cu precursor's own decomposition. The count stayed at 13 until more of nitrogen's steps were added, which made it 14, but that came after these results had been seen, so the gain is no test. It grew the metal in just 2 of 12 more that had been set aside as poorer tests. It grew a conducting nitride in 2 of 10 that did, and only from 450 °C. Of 28 that gave an oxide, another nitride or nothing, it wrongly grew the conductor in 11 (4 with that crowding), and nothing in 14. With O₂ or O₃ as the only co-reactant, all 12 processes of Co, Cu, Ni and W really gave oxides, but it gave the metal in 7. It was off by a mean 122 K (23% of the absolute temperature; +89 K with its sign) in 11 lowest reported temperatures of growth, most of all on the nitrides, against 79 K for guessing their median. In 11 temperatures of decomposition, many only bounds and none on Cu or Ni, it was off by 264 K (51%; +264 K), or 135 K (26%; +84 K) with graphite, against 66 K. Those figures count as 650 °C the 2 that didn't grow below that, and the 7 that didn't decompose (1 with graphite)."], "members": [{"member": "Co(0001)", "note": "None up to 923 K in rev-vdW-DF2, r²SCAN+rVV10, optB88-vdW and RPBE. How much of it would form wasn't calculated. The precursor's carbon has no sink in the model's main runs, so any that stays shuts the face, and limits the growth by assumption. A lack of deposition by the precursor alone, or a window's upper end, is therefore no sign that it's stable. In the other limit, if its carbon can also become graphite with no barrier, which may be too easy, the precursor alone still stops up to 650 °C in rev-vdW-DF2. Other residues, or fragments that don't reach bare C, can still shut the face, so that is no sign of stability either. Near or below the simulated amounts of C*, DFT's layers rebuild the face or react, so their saturation is unsure, and a real face may go on reacting."}, {"member": "CoSi(100)", "note": "None up to 923 K in rev-vdW-DF2, r²SCAN+rVV10, optB88-vdW and RPBE. Any metal from the precursor by itself grows at this compound face's rates, though it would soon cover the face, so such growth may be false. As the precursor lands, a ligand already lets go of much of its hold on the metal, so its binding includes that, and its first barriers aren't those of the whole molecule. Whether a search finds such a form is partly chance, and can make similar precursors' binding differ by over 2 eV. The precursor's carbon has no sink in the model's main runs, so any that stays shuts the face, and limits the growth by assumption. A lack of deposition by the precursor alone, or a window's upper end, is therefore no sign that it's stable. In the other limit, if its carbon can also become graphite with no barrier, which may be too easy, the precursor alone first goes on depositing at 525 °C in rev-vdW-DF2. Only bare C atoms and chains become graphite, so any other fragments can jam the face, and delay that by over 100 K. Whether the film grows up to 400 °C in rev-vdW-DF2 is reversed if a metal atom can join or leave the film with one halogen, as at a kink."}, {"member": "CoSi₂(110)", "note": "None up to 923 K in r²SCAN+rVV10 and RPBE. How much of it would form wasn't calculated. Any metal from the precursor by itself grows at this compound face's rates, though it would soon cover the face, so such growth may be false. The precursor's carbon has no sink in the model's main runs, so any that stays shuts the face, and limits the growth by assumption. A lack of deposition by the precursor alone, or a window's upper end, is therefore no sign that it's stable. In the other limit, if its carbon can also become graphite with no barrier, which may be too easy, the precursor alone first goes on depositing at 400 °C in rev-vdW-DF2. Only bare C atoms and chains become graphite, so any other fragments can jam the face, and delay that by over 100 K. Near or below the simulated amounts of SiCl*, DFT's layers rebuild the face or react, so their saturation is unsure, and a real face may go on reacting."}, {"member": "CoSi₂(111)", "note": "With shared crowding, 398 K. Any metal from the precursor by itself grows at this compound face's rates, though it would soon cover the face, so such growth may be false. As the precursor lands, a ligand already lets go of much of its hold on the metal, so its binding includes that, and its first barriers aren't those of the whole molecule. Whether a search finds such a form is partly chance, and can make similar precursors' binding differ by over 2 eV. The precursor's carbon has no sink in the model's main runs, so any that stays shuts the face, and limits the growth by assumption. A lack of deposition by the precursor alone, or a window's upper end, is therefore no sign that it's stable. In the other limit, if its carbon can also become graphite with no barrier, which may be too easy, the precursor alone first goes on depositing at 450 °C in rev-vdW-DF2. Only bare C atoms and chains become graphite, so any other fragments can jam the face, and delay that by over 100 K. In rev-vdW-DF2 at 150 to 400 °C a dose converts or removes nearly all of the main solid in the one layer within reach, so with a deeper reach it might go on. Near or below the simulated amounts of Cl*, DFT's layers rebuild the face or react, so their saturation is unsure, and a real face may go on reacting.", "optB88-vdW": 373.0}]}, {"quantity": "the lowest temperature at which the precursor by itself goes on depositing its metal, or a carbide, nitride, oxide or phosphide of it, in K", "methods_and_checks": ["Our own mean-field simulations of thermal ALD on one face of the film, every 25 °C from 50 to 650 °C, with rate constants from plane-wave DFT: rev-vdW-DF2's structures and vibrations, and each functional's single points. Doses are 10 Pa of the precursor for 2 s and 100 Pa of each co-reactant for 10 s. optB88-vdW is close kin to rev-vdW-DF2, and RPBE has no dispersion, which can give a molecule a false barrier to landing. The model has only the film's own surface and buries free carbon only where a quantity says so, so it can miss the decomposition that ends a real window. It assumes that by-products never return, so that an uphill cycle can run, that a dose of Si or B limits itself, and that just one layer of a compound film can react in a cycle, and mixes freely. It also assumes that H and a co-reactant's own species don't crowd the precursor's, though in DFT's layers they do. Many windows rest on that, so a note gives rev-vdW-DF2's value with shared crowding where it differs. Each cycle has its own list of steps, whose choice can change a carbon-bearing precursor's growth hundreds of times, and decide whether there is any. A full layer can jam, since a step's products need their whole size in it, which can give a false lack of growth. Growth can be very sensitive to those sizes: making one residue 7% smaller cut one cycle's a hundredfold, and giving fragments that differ only in H their own sizes, in place of one, moved some onsets by over 200 K, in several functionals alike. Growth counts as the film's where it's near its composition, the precursor doesn't go on depositing with its residues, and no one foreign solid stays favoured, with over one atom a nm² of its foreign elements on the face, through all the doses (in unlimited growth, the precursor's) of the last cycle, or of most of the last ones where they swing. One usually is after some dose, so a real film may be impure. Growth doesn't count as self-limited where a longer dose of the precursor, or of a co-reactant with Al or Zn, was found to raise the deposit steeply, to several layers. All four functionals put every checked deposition from a halide, a carbonyl or RuO4 too far uphill, by about half of its enthalpy's mean size, so a lack of growth, or etching, may be false even where they agree. This model missed our pass mark against published processes (70% of each outcome right, and temperatures within 50 K, better than guessing their median and 75% in order). So did an earlier version, whose cases guided its changes. It ran at its own doses, on flat faces, and is fitted to no case, but wasn't built blind to any. Growth counted, self-limited or not, at any temperature that the paper tried, unless one foreign solid stayed favoured. The figures are rev-vdW-DF2's. Its new cases are too few for a pass. Of 6 processes that grew the metal, it grew it in 3, but all of those are just old cases with one more dose. In 6 that grew an oxide or a nitride, it grew no metal, but nothing else either. For 7 precursors, its temperatures of decomposition were a mean 219 K from the published ones (42% of the absolute temperature; +162 K with its sign), or 120 K (23%; +40 K) if their carbon can become graphite, against 85 K for guessing their median. Many of the published ones are only upper bounds, and one is disputed. On the old cases, which are no test of the changes, it grew the metal in 19 of the 24 that did (RPBE in 4, and rev-vdW-DF2 in 2 if every adsorbate crowds every other), and wrongly in 3 of the 11 that didn't. It was off by 78 K (16%; +58 K) in 18 lowest reported temperatures of growth, against 47 K for guessing, and by 267 K (50%; +255 K) in 8 of decomposition, or 126 K (24%; +37 K) with graphite, against 86 K. Temperatures outside 50 to 650 °C count as those ends, and without graphite 9 of the 15 precursors didn't decompose below 650 °C. Most of the processes that grew the metal burn the ligands of Ru, Rh or Ir, and none confirms the model's growth from a chloride, or of a silicide or an aluminide. The model also missed our pass mark on published processes for Co, Cu, Ni, Pt, W and four nitrides, with no silicide or aluminide among them. They were listed beforehand, but the model was then changed after runs on closely related cycles, and a few weren't calculated. In rev-vdW-DF2 it grew the metal in 13 of 15 that did (7 if every adsorbate crowds every other, and 4 in RPBE), though two of those were only a Cu precursor's own decomposition. The count stayed at 13 until more of nitrogen's steps were added, which made it 14, but that came after these results had been seen, so the gain is no test. It grew the metal in just 2 of 12 more that had been set aside as poorer tests. It grew a conducting nitride in 2 of 10 that did, and only from 450 °C. Of 28 that gave an oxide, another nitride or nothing, it wrongly grew the conductor in 11 (4 with that crowding), and nothing in 14. With O₂ or O₃ as the only co-reactant, all 12 processes of Co, Cu, Ni and W really gave oxides, but it gave the metal in 7. It was off by a mean 122 K (23% of the absolute temperature; +89 K with its sign) in 11 lowest reported temperatures of growth, most of all on the nitrides, against 79 K for guessing their median. In 11 temperatures of decomposition, many only bounds and none on Cu or Ni, it was off by 264 K (51%; +264 K), or 135 K (26%; +84 K) with graphite, against 66 K. Those figures count as 650 °C the 2 that didn't grow below that, and the 7 that didn't decompose (1 with graphite)."], "members": [{"member": "Co(0001)", "note": "No temperature can be given in rev-vdW-DF2, r²SCAN+rVV10, optB88-vdW and RPBE. The precursor's carbon has no sink in the model's main runs, so any that stays shuts the face, and limits the growth by assumption. A lack of deposition by the precursor alone, or a window's upper end, is therefore no sign that it's stable. In the other limit, if its carbon can also become graphite with no barrier, which may be too easy, the precursor alone still stops up to 650 °C in rev-vdW-DF2. Other residues, or fragments that don't reach bare C, can still shut the face, so that is no sign of stability either. Near or below the simulated amounts of C*, DFT's layers rebuild the face or react, so their saturation is unsure, and a real face may go on reacting."}, {"member": "CoSi(100)", "note": "No temperature can be given in r²SCAN+rVV10 and RPBE. Any metal from the precursor by itself grows at this compound face's rates, though it would soon cover the face, so such growth may be false. As the precursor lands, a ligand already lets go of much of its hold on the metal, so its binding includes that, and its first barriers aren't those of the whole molecule. Whether a search finds such a form is partly chance, and can make similar precursors' binding differ by over 2 eV. The precursor's carbon has no sink in the model's main runs, so any that stays shuts the face, and limits the growth by assumption. A lack of deposition by the precursor alone, or a window's upper end, is therefore no sign that it's stable. In the other limit, if its carbon can also become graphite with no barrier, which may be too easy, the precursor alone first goes on depositing at 525 °C in rev-vdW-DF2. Only bare C atoms and chains become graphite, so any other fragments can jam the face, and delay that by over 100 K.", "optB88-vdW": 823.0}, {"member": "CoSi₂(110)", "note": "No temperature can be given in r²SCAN+rVV10 and RPBE. Any metal from the precursor by itself grows at this compound face's rates, though it would soon cover the face, so such growth may be false. The precursor's carbon has no sink in the model's main runs, so any that stays shuts the face, and limits the growth by assumption. A lack of deposition by the precursor alone, or a window's upper end, is therefore no sign that it's stable. In the other limit, if its carbon can also become graphite with no barrier, which may be too easy, the precursor alone first goes on depositing at 400 °C in rev-vdW-DF2. Only bare C atoms and chains become graphite, so any other fragments can jam the face, and delay that by over 100 K.", "rev-vdW-DF2": 673.0}, {"member": "CoSi₂(111)", "note": "No temperature can be given in rev-vdW-DF2, optB88-vdW and RPBE. With shared crowding, 773 K. Any metal from the precursor by itself grows at this compound face's rates, though it would soon cover the face, so such growth may be false. As the precursor lands, a ligand already lets go of much of its hold on the metal, so its binding includes that, and its first barriers aren't those of the whole molecule. Whether a search finds such a form is partly chance, and can make similar precursors' binding differ by over 2 eV. The precursor's carbon has no sink in the model's main runs, so any that stays shuts the face, and limits the growth by assumption. A lack of deposition by the precursor alone, or a window's upper end, is therefore no sign that it's stable. In the other limit, if its carbon can also become graphite with no barrier, which may be too easy, the precursor alone first goes on depositing at 450 °C in rev-vdW-DF2. Only bare C atoms and chains become graphite, so any other fragments can jam the face, and delay that by over 100 K. Near or below the simulated amounts of Cl*, DFT's layers rebuild the face or react, so their saturation is unsure, and a real face may go on reacting.", "r²SCAN+rVV10": 748.0}]}, {"quantity": "the lowest temperature at which one dose of the precursor by itself leaves a C atom a nm² in broken ligands, in K", "methods_and_checks": ["Our own mean-field simulations of thermal ALD on one face of the film, every 25 °C from 50 to 650 °C, with rate constants from plane-wave DFT: rev-vdW-DF2's structures and vibrations, and each functional's single points. Doses are 10 Pa of the precursor for 2 s and 100 Pa of each co-reactant for 10 s. optB88-vdW is close kin to rev-vdW-DF2, and RPBE has no dispersion, which can give a molecule a false barrier to landing. The model has only the film's own surface and buries free carbon only where a quantity says so, so it can miss the decomposition that ends a real window. It assumes that by-products never return, so that an uphill cycle can run, that a dose of Si or B limits itself, and that just one layer of a compound film can react in a cycle, and mixes freely. It also assumes that H and a co-reactant's own species don't crowd the precursor's, though in DFT's layers they do. Many windows rest on that, so a note gives rev-vdW-DF2's value with shared crowding where it differs. Each cycle has its own list of steps, whose choice can change a carbon-bearing precursor's growth hundreds of times, and decide whether there is any. A full layer can jam, since a step's products need their whole size in it, which can give a false lack of growth. Growth can be very sensitive to those sizes: making one residue 7% smaller cut one cycle's a hundredfold, and giving fragments that differ only in H their own sizes, in place of one, moved some onsets by over 200 K, in several functionals alike. Growth counts as the film's where it's near its composition, the precursor doesn't go on depositing with its residues, and no one foreign solid stays favoured, with over one atom a nm² of its foreign elements on the face, through all the doses (in unlimited growth, the precursor's) of the last cycle, or of most of the last ones where they swing. One usually is after some dose, so a real film may be impure. Growth doesn't count as self-limited where a longer dose of the precursor, or of a co-reactant with Al or Zn, was found to raise the deposit steeply, to several layers. All four functionals put every checked deposition from a halide, a carbonyl or RuO4 too far uphill, by about half of its enthalpy's mean size, so a lack of growth, or etching, may be false even where they agree. This model missed our pass mark against published processes (70% of each outcome right, and temperatures within 50 K, better than guessing their median and 75% in order). So did an earlier version, whose cases guided its changes. It ran at its own doses, on flat faces, and is fitted to no case, but wasn't built blind to any. Growth counted, self-limited or not, at any temperature that the paper tried, unless one foreign solid stayed favoured. The figures are rev-vdW-DF2's. Its new cases are too few for a pass. Of 6 processes that grew the metal, it grew it in 3, but all of those are just old cases with one more dose. In 6 that grew an oxide or a nitride, it grew no metal, but nothing else either. For 7 precursors, its temperatures of decomposition were a mean 219 K from the published ones (42% of the absolute temperature; +162 K with its sign), or 120 K (23%; +40 K) if their carbon can become graphite, against 85 K for guessing their median. Many of the published ones are only upper bounds, and one is disputed. On the old cases, which are no test of the changes, it grew the metal in 19 of the 24 that did (RPBE in 4, and rev-vdW-DF2 in 2 if every adsorbate crowds every other), and wrongly in 3 of the 11 that didn't. It was off by 78 K (16%; +58 K) in 18 lowest reported temperatures of growth, against 47 K for guessing, and by 267 K (50%; +255 K) in 8 of decomposition, or 126 K (24%; +37 K) with graphite, against 86 K. Temperatures outside 50 to 650 °C count as those ends, and without graphite 9 of the 15 precursors didn't decompose below 650 °C. Most of the processes that grew the metal burn the ligands of Ru, Rh or Ir, and none confirms the model's growth from a chloride, or of a silicide or an aluminide. The model also missed our pass mark on published processes for Co, Cu, Ni, Pt, W and four nitrides, with no silicide or aluminide among them. They were listed beforehand, but the model was then changed after runs on closely related cycles, and a few weren't calculated. In rev-vdW-DF2 it grew the metal in 13 of 15 that did (7 if every adsorbate crowds every other, and 4 in RPBE), though two of those were only a Cu precursor's own decomposition. The count stayed at 13 until more of nitrogen's steps were added, which made it 14, but that came after these results had been seen, so the gain is no test. It grew the metal in just 2 of 12 more that had been set aside as poorer tests. It grew a conducting nitride in 2 of 10 that did, and only from 450 °C. Of 28 that gave an oxide, another nitride or nothing, it wrongly grew the conductor in 11 (4 with that crowding), and nothing in 14. With O₂ or O₃ as the only co-reactant, all 12 processes of Co, Cu, Ni and W really gave oxides, but it gave the metal in 7. It was off by a mean 122 K (23% of the absolute temperature; +89 K with its sign) in 11 lowest reported temperatures of growth, most of all on the nitrides, against 79 K for guessing their median. In 11 temperatures of decomposition, many only bounds and none on Cu or Ni, it was off by 264 K (51%; +264 K), or 135 K (26%; +84 K) with graphite, against 66 K. Those figures count as 650 °C the 2 that didn't grow below that, and the 7 that didn't decompose (1 with graphite)."], "members": [{"member": "Co(0001)", "note": "None up to 923 K in RPBE. The precursor's carbon has no sink in the model's main runs, so any that stays shuts the face, and limits the growth by assumption. A lack of deposition by the precursor alone, or a window's upper end, is therefore no sign that it's stable. In the other limit, if its carbon can also become graphite with no barrier, which may be too easy, the precursor alone still stops up to 650 °C in rev-vdW-DF2. Other residues, or fragments that don't reach bare C, can still shut the face, so that is no sign of stability either. Near or below the simulated amounts of C*, DFT's layers rebuild the face or react, so their saturation is unsure, and a real face may go on reacting.", "r²SCAN+rVV10": 498.0}, {"member": "CoSi(100)", "note": "None up to 923 K in RPBE. Any metal from the precursor by itself grows at this compound face's rates, though it would soon cover the face, so such growth may be false. As the precursor lands, a ligand already lets go of much of its hold on the metal, so its binding includes that, and its first barriers aren't those of the whole molecule. Whether a search finds such a form is partly chance, and can make similar precursors' binding differ by over 2 eV. The precursor's carbon has no sink in the model's main runs, so any that stays shuts the face, and limits the growth by assumption. A lack of deposition by the precursor alone, or a window's upper end, is therefore no sign that it's stable. In the other limit, if its carbon can also become graphite with no barrier, which may be too easy, the precursor alone first goes on depositing at 525 °C in rev-vdW-DF2. Only bare C atoms and chains become graphite, so any other fragments can jam the face, and delay that by over 100 K."}, {"member": "CoSi₂(110)", "note": "None up to 923 K in RPBE. Perhaps lower in rev-vdW-DF2 and r²SCAN+rVV10. Any metal from the precursor by itself grows at this compound face's rates, though it would soon cover the face, so such growth may be false. The precursor's carbon has no sink in the model's main runs, so any that stays shuts the face, and limits the growth by assumption. A lack of deposition by the precursor alone, or a window's upper end, is therefore no sign that it's stable. In the other limit, if its carbon can also become graphite with no barrier, which may be too easy, the precursor alone first goes on depositing at 400 °C in rev-vdW-DF2. Only bare C atoms and chains become graphite, so any other fragments can jam the face, and delay that by over 100 K."}, {"member": "CoSi₂(111)", "note": "None up to 923 K in r²SCAN+rVV10 and RPBE. With shared crowding, 773 K. Any metal from the precursor by itself grows at this compound face's rates, though it would soon cover the face, so such growth may be false. As the precursor lands, a ligand already lets go of much of its hold on the metal, so its binding includes that, and its first barriers aren't those of the whole molecule. Whether a search finds such a form is partly chance, and can make similar precursors' binding differ by over 2 eV. The precursor's carbon has no sink in the model's main runs, so any that stays shuts the face, and limits the growth by assumption. A lack of deposition by the precursor alone, or a window's upper end, is therefore no sign that it's stable. In the other limit, if its carbon can also become graphite with no barrier, which may be too easy, the precursor alone first goes on depositing at 450 °C in rev-vdW-DF2. Only bare C atoms and chains become graphite, so any other fragments can jam the face, and delay that by over 100 K. Near or below the simulated amounts of Cl*, DFT's layers rebuild the face or react, so their saturation is unsure, and a real face may go on reacting.", "rev-vdW-DF2": 748.0, "optB88-vdW": 823.0}]}, {"quantity": "the lowest temperature at which the precursor by itself goes on depositing if its carbon can also become graphite with no barrier, in K", "methods_and_checks": ["Our own mean-field simulations of thermal ALD on one face of the film, every 25 °C from 50 to 650 °C, with rate constants from plane-wave DFT: rev-vdW-DF2's structures and vibrations, and each functional's single points. Doses are 10 Pa of the precursor for 2 s and 100 Pa of each co-reactant for 10 s. optB88-vdW is close kin to rev-vdW-DF2, and RPBE has no dispersion, which can give a molecule a false barrier to landing. The model has only the film's own surface and buries free carbon only where a quantity says so, so it can miss the decomposition that ends a real window. It assumes that by-products never return, so that an uphill cycle can run, that a dose of Si or B limits itself, and that just one layer of a compound film can react in a cycle, and mixes freely. It also assumes that H and a co-reactant's own species don't crowd the precursor's, though in DFT's layers they do. Many windows rest on that, so a note gives rev-vdW-DF2's value with shared crowding where it differs. Each cycle has its own list of steps, whose choice can change a carbon-bearing precursor's growth hundreds of times, and decide whether there is any. A full layer can jam, since a step's products need their whole size in it, which can give a false lack of growth. Growth can be very sensitive to those sizes: making one residue 7% smaller cut one cycle's a hundredfold, and giving fragments that differ only in H their own sizes, in place of one, moved some onsets by over 200 K, in several functionals alike. Growth counts as the film's where it's near its composition, the precursor doesn't go on depositing with its residues, and no one foreign solid stays favoured, with over one atom a nm² of its foreign elements on the face, through all the doses (in unlimited growth, the precursor's) of the last cycle, or of most of the last ones where they swing. One usually is after some dose, so a real film may be impure. Growth doesn't count as self-limited where a longer dose of the precursor, or of a co-reactant with Al or Zn, was found to raise the deposit steeply, to several layers. All four functionals put every checked deposition from a halide, a carbonyl or RuO4 too far uphill, by about half of its enthalpy's mean size, so a lack of growth, or etching, may be false even where they agree. This model missed our pass mark against published processes (70% of each outcome right, and temperatures within 50 K, better than guessing their median and 75% in order). So did an earlier version, whose cases guided its changes. It ran at its own doses, on flat faces, and is fitted to no case, but wasn't built blind to any. Growth counted, self-limited or not, at any temperature that the paper tried, unless one foreign solid stayed favoured. The figures are rev-vdW-DF2's. Its new cases are too few for a pass. Of 6 processes that grew the metal, it grew it in 3, but all of those are just old cases with one more dose. In 6 that grew an oxide or a nitride, it grew no metal, but nothing else either. For 7 precursors, its temperatures of decomposition were a mean 219 K from the published ones (42% of the absolute temperature; +162 K with its sign), or 120 K (23%; +40 K) if their carbon can become graphite, against 85 K for guessing their median. Many of the published ones are only upper bounds, and one is disputed. On the old cases, which are no test of the changes, it grew the metal in 19 of the 24 that did (RPBE in 4, and rev-vdW-DF2 in 2 if every adsorbate crowds every other), and wrongly in 3 of the 11 that didn't. It was off by 78 K (16%; +58 K) in 18 lowest reported temperatures of growth, against 47 K for guessing, and by 267 K (50%; +255 K) in 8 of decomposition, or 126 K (24%; +37 K) with graphite, against 86 K. Temperatures outside 50 to 650 °C count as those ends, and without graphite 9 of the 15 precursors didn't decompose below 650 °C. Most of the processes that grew the metal burn the ligands of Ru, Rh or Ir, and none confirms the model's growth from a chloride, or of a silicide or an aluminide. The model also missed our pass mark on published processes for Co, Cu, Ni, Pt, W and four nitrides, with no silicide or aluminide among them. They were listed beforehand, but the model was then changed after runs on closely related cycles, and a few weren't calculated. In rev-vdW-DF2 it grew the metal in 13 of 15 that did (7 if every adsorbate crowds every other, and 4 in RPBE), though two of those were only a Cu precursor's own decomposition. The count stayed at 13 until more of nitrogen's steps were added, which made it 14, but that came after these results had been seen, so the gain is no test. It grew the metal in just 2 of 12 more that had been set aside as poorer tests. It grew a conducting nitride in 2 of 10 that did, and only from 450 °C. Of 28 that gave an oxide, another nitride or nothing, it wrongly grew the conductor in 11 (4 with that crowding), and nothing in 14. With O₂ or O₃ as the only co-reactant, all 12 processes of Co, Cu, Ni and W really gave oxides, but it gave the metal in 7. It was off by a mean 122 K (23% of the absolute temperature; +89 K with its sign) in 11 lowest reported temperatures of growth, most of all on the nitrides, against 79 K for guessing their median. In 11 temperatures of decomposition, many only bounds and none on Cu or Ni, it was off by 264 K (51%; +264 K), or 135 K (26%; +84 K) with graphite, against 66 K. Those figures count as 650 °C the 2 that didn't grow below that, and the 7 that didn't decompose (1 with graphite)."], "members": [{"member": "Co(0001)", "note": "No temperature can be given in rev-vdW-DF2, r²SCAN+rVV10, optB88-vdW and RPBE. The precursor's carbon has no sink in the model's main runs, so any that stays shuts the face, and limits the growth by assumption. A lack of deposition by the precursor alone, or a window's upper end, is therefore no sign that it's stable. In the other limit, if its carbon can also become graphite with no barrier, which may be too easy, the precursor alone still stops up to 650 °C in rev-vdW-DF2. Other residues, or fragments that don't reach bare C, can still shut the face, so that is no sign of stability either. Near or below the simulated amounts of C*, DFT's layers rebuild the face or react, so their saturation is unsure, and a real face may go on reacting."}, {"member": "CoSi(100)", "note": "Any metal from the precursor by itself grows at this compound face's rates, though it would soon cover the face, so such growth may be false. As the precursor lands, a ligand already lets go of much of its hold on the metal, so its binding includes that, and its first barriers aren't those of the whole molecule. Whether a search finds such a form is partly chance, and can make similar precursors' binding differ by over 2 eV. The precursor's carbon has no sink in the model's main runs, so any that stays shuts the face, and limits the growth by assumption. A lack of deposition by the precursor alone, or a window's upper end, is therefore no sign that it's stable. In the other limit, if its carbon can also become graphite with no barrier, which may be too easy, the precursor alone first goes on depositing at 525 °C in rev-vdW-DF2. Only bare C atoms and chains become graphite, so any other fragments can jam the face, and delay that by over 100 K.", "r²SCAN+rVV10": 773.0, "optB88-vdW": 823.0, "RPBE": 873.0}, {"member": "CoSi₂(110)", "note": "No temperature can be given in RPBE. With shared crowding, none. Any metal from the precursor by itself grows at this compound face's rates, though it would soon cover the face, so such growth may be false. The precursor's carbon has no sink in the model's main runs, so any that stays shuts the face, and limits the growth by assumption. A lack of deposition by the precursor alone, or a window's upper end, is therefore no sign that it's stable. In the other limit, if its carbon can also become graphite with no barrier, which may be too easy, the precursor alone first goes on depositing at 400 °C in rev-vdW-DF2. Only bare C atoms and chains become graphite, so any other fragments can jam the face, and delay that by over 100 K.", "rev-vdW-DF2": 673.0, "r²SCAN+rVV10": 773.0}, {"member": "CoSi₂(111)", "note": "Any metal from the precursor by itself grows at this compound face's rates, though it would soon cover the face, so such growth may be false. As the precursor lands, a ligand already lets go of much of its hold on the metal, so its binding includes that, and its first barriers aren't those of the whole molecule. Whether a search finds such a form is partly chance, and can make similar precursors' binding differ by over 2 eV. The precursor's carbon has no sink in the model's main runs, so any that stays shuts the face, and limits the growth by assumption. A lack of deposition by the precursor alone, or a window's upper end, is therefore no sign that it's stable. In the other limit, if its carbon can also become graphite with no barrier, which may be too easy, the precursor alone first goes on depositing at 450 °C in rev-vdW-DF2. Only bare C atoms and chains become graphite, so any other fragments can jam the face, and delay that by over 100 K. Near or below the simulated amounts of Cl*, DFT's layers rebuild the face or react, so their saturation is unsure, and a real face may go on reacting.", "rev-vdW-DF2": 723.0, "r²SCAN+rVV10": 748.0, "optB88-vdW": 773.0}]}, {"quantity": "the width of the film's window of self-limited growth up to 400 °C, in K (25 for each temperature in it)", "methods_and_checks": ["Our own mean-field simulations of thermal ALD on one face of the film, every 25 °C from 50 to 650 °C, with rate constants from plane-wave DFT: rev-vdW-DF2's structures and vibrations, and each functional's single points. Doses are 10 Pa of the precursor for 2 s and 100 Pa of each co-reactant for 10 s. optB88-vdW is close kin to rev-vdW-DF2, and RPBE has no dispersion, which can give a molecule a false barrier to landing. The model has only the film's own surface and buries free carbon only where a quantity says so, so it can miss the decomposition that ends a real window. It assumes that by-products never return, so that an uphill cycle can run, that a dose of Si or B limits itself, and that just one layer of a compound film can react in a cycle, and mixes freely. It also assumes that H and a co-reactant's own species don't crowd the precursor's, though in DFT's layers they do. Many windows rest on that, so a note gives rev-vdW-DF2's value with shared crowding where it differs. Each cycle has its own list of steps, whose choice can change a carbon-bearing precursor's growth hundreds of times, and decide whether there is any. A full layer can jam, since a step's products need their whole size in it, which can give a false lack of growth. Growth can be very sensitive to those sizes: making one residue 7% smaller cut one cycle's a hundredfold, and giving fragments that differ only in H their own sizes, in place of one, moved some onsets by over 200 K, in several functionals alike. Growth counts as the film's where it's near its composition, the precursor doesn't go on depositing with its residues, and no one foreign solid stays favoured, with over one atom a nm² of its foreign elements on the face, through all the doses (in unlimited growth, the precursor's) of the last cycle, or of most of the last ones where they swing. One usually is after some dose, so a real film may be impure. Growth doesn't count as self-limited where a longer dose of the precursor, or of a co-reactant with Al or Zn, was found to raise the deposit steeply, to several layers. All four functionals put every checked deposition from a halide, a carbonyl or RuO4 too far uphill, by about half of its enthalpy's mean size, so a lack of growth, or etching, may be false even where they agree. This model missed our pass mark against published processes (70% of each outcome right, and temperatures within 50 K, better than guessing their median and 75% in order). So did an earlier version, whose cases guided its changes. It ran at its own doses, on flat faces, and is fitted to no case, but wasn't built blind to any. Growth counted, self-limited or not, at any temperature that the paper tried, unless one foreign solid stayed favoured. The figures are rev-vdW-DF2's. Its new cases are too few for a pass. Of 6 processes that grew the metal, it grew it in 3, but all of those are just old cases with one more dose. In 6 that grew an oxide or a nitride, it grew no metal, but nothing else either. For 7 precursors, its temperatures of decomposition were a mean 219 K from the published ones (42% of the absolute temperature; +162 K with its sign), or 120 K (23%; +40 K) if their carbon can become graphite, against 85 K for guessing their median. Many of the published ones are only upper bounds, and one is disputed. On the old cases, which are no test of the changes, it grew the metal in 19 of the 24 that did (RPBE in 4, and rev-vdW-DF2 in 2 if every adsorbate crowds every other), and wrongly in 3 of the 11 that didn't. It was off by 78 K (16%; +58 K) in 18 lowest reported temperatures of growth, against 47 K for guessing, and by 267 K (50%; +255 K) in 8 of decomposition, or 126 K (24%; +37 K) with graphite, against 86 K. Temperatures outside 50 to 650 °C count as those ends, and without graphite 9 of the 15 precursors didn't decompose below 650 °C. Most of the processes that grew the metal burn the ligands of Ru, Rh or Ir, and none confirms the model's growth from a chloride, or of a silicide or an aluminide. The model also missed our pass mark on published processes for Co, Cu, Ni, Pt, W and four nitrides, with no silicide or aluminide among them. They were listed beforehand, but the model was then changed after runs on closely related cycles, and a few weren't calculated. In rev-vdW-DF2 it grew the metal in 13 of 15 that did (7 if every adsorbate crowds every other, and 4 in RPBE), though two of those were only a Cu precursor's own decomposition. The count stayed at 13 until more of nitrogen's steps were added, which made it 14, but that came after these results had been seen, so the gain is no test. It grew the metal in just 2 of 12 more that had been set aside as poorer tests. It grew a conducting nitride in 2 of 10 that did, and only from 450 °C. Of 28 that gave an oxide, another nitride or nothing, it wrongly grew the conductor in 11 (4 with that crowding), and nothing in 14. With O₂ or O₃ as the only co-reactant, all 12 processes of Co, Cu, Ni and W really gave oxides, but it gave the metal in 7. It was off by a mean 122 K (23% of the absolute temperature; +89 K with its sign) in 11 lowest reported temperatures of growth, most of all on the nitrides, against 79 K for guessing their median. In 11 temperatures of decomposition, many only bounds and none on Cu or Ni, it was off by 264 K (51%; +264 K), or 135 K (26%; +84 K) with graphite, against 66 K. Those figures count as 650 °C the 2 that didn't grow below that, and the 7 that didn't decompose (1 with graphite)."], "members": [{"member": "Co(0001)", "note": "The precursor's carbon has no sink in the model's main runs, so any that stays shuts the face, and limits the growth by assumption. A lack of deposition by the precursor alone, or a window's upper end, is therefore no sign that it's stable. In the other limit, if its carbon can also become graphite with no barrier, which may be too easy, the precursor alone still stops up to 650 °C in rev-vdW-DF2. Other residues, or fragments that don't reach bare C, can still shut the face, so that is no sign of stability either. Near or below the simulated amounts of C*, DFT's layers rebuild the face or react, so their saturation is unsure, and a real face may go on reacting.", "rev-vdW-DF2": 0.0, "r²SCAN+rVV10": 0.0, "optB88-vdW": 0.0, "RPBE": 0.0}, {"member": "CoSi(100)", "note": "Any metal from the precursor by itself grows at this compound face's rates, though it would soon cover the face, so such growth may be false. As the precursor lands, a ligand already lets go of much of its hold on the metal, so its binding includes that, and its first barriers aren't those of the whole molecule. Whether a search finds such a form is partly chance, and can make similar precursors' binding differ by over 2 eV. The precursor's carbon has no sink in the model's main runs, so any that stays shuts the face, and limits the growth by assumption. A lack of deposition by the precursor alone, or a window's upper end, is therefore no sign that it's stable. In the other limit, if its carbon can also become graphite with no barrier, which may be too easy, the precursor alone first goes on depositing at 525 °C in rev-vdW-DF2. Only bare C atoms and chains become graphite, so any other fragments can jam the face, and delay that by over 100 K. Whether the film grows up to 400 °C in rev-vdW-DF2 is reversed if a metal atom can join or leave the film with one halogen, as at a kink.", "rev-vdW-DF2": 0.0, "r²SCAN+rVV10": 0.0, "optB88-vdW": 0.0, "RPBE": 0.0}, {"member": "CoSi₂(110)", "note": "With shared crowding, 25 K. Any metal from the precursor by itself grows at this compound face's rates, though it would soon cover the face, so such growth may be false. The precursor's carbon has no sink in the model's main runs, so any that stays shuts the face, and limits the growth by assumption. A lack of deposition by the precursor alone, or a window's upper end, is therefore no sign that it's stable. In the other limit, if its carbon can also become graphite with no barrier, which may be too easy, the precursor alone first goes on depositing at 400 °C in rev-vdW-DF2. Only bare C atoms and chains become graphite, so any other fragments can jam the face, and delay that by over 100 K. Near or below the simulated amounts of SiCl*, DFT's layers rebuild the face or react, so their saturation is unsure, and a real face may go on reacting.", "r²SCAN+rVV10": 0.0, "RPBE": 0.0}, {"member": "CoSi₂(111)", "note": "With shared crowding, 150 K. Any metal from the precursor by itself grows at this compound face's rates, though it would soon cover the face, so such growth may be false. As the precursor lands, a ligand already lets go of much of its hold on the metal, so its binding includes that, and its first barriers aren't those of the whole molecule. Whether a search finds such a form is partly chance, and can make similar precursors' binding differ by over 2 eV. The precursor's carbon has no sink in the model's main runs, so any that stays shuts the face, and limits the growth by assumption. A lack of deposition by the precursor alone, or a window's upper end, is therefore no sign that it's stable. In the other limit, if its carbon can also become graphite with no barrier, which may be too easy, the precursor alone first goes on depositing at 450 °C in rev-vdW-DF2. Only bare C atoms and chains become graphite, so any other fragments can jam the face, and delay that by over 100 K. In rev-vdW-DF2 at 150 to 400 °C a dose converts or removes nearly all of the main solid in the one layer within reach, so with a deeper reach it might go on. Near or below the simulated amounts of Cl*, DFT's layers rebuild the face or react, so their saturation is unsure, and a real face may go on reacting."}]}]}